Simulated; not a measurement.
{"formula": "La2LuRhO6", "space_group": "P2_1/c", "property": "Bader charges", "method": {"name": "r²SCAN, with Bader's analysis of the density", "program": "our DFT code", "known_error": "In our tests on over 100 crystals, our DFT code's and VASP's mean charges of an element differed by 0.01 e in the median, and by about 0.3 e at most, in perchlorates, where our DFT code's match a calculation with all the electrons."}, "notes": ["A Bader charge is not an oxidation state: in a salt it's usually smaller, and in an alloy it also counts how the atoms share the space.", "Our own script averages the atoms' charges, and gives any maximum of the density on a bond between two like atoms of a non-metal or metalloid to those atoms.", "The remaining notes are on the crystal's structure and ground state.", "In our tests on compounds of Rh, Ir, Pd, Pt or Au with oxygen or a halogen, the gap in r²SCAN was typically 30 to 50% narrower than HSE06's, which may itself be too wide."], "structure": {"cell": {"a": 5.683, "b": 5.847, "c": 9.839, "beta": 124.5}, "sites": [["La", "4e", 0.2653, 0.0516, 0.751], ["Lu", "2a", 0, 0, 0], ["Rh", "2d", 0.5, 0, 0.5], ["O", "4e", 0.1564, 0.0334, 0.2579], ["O", "4e", 0.2615, 0.6983, 0.0531], ["O", "4e", 0.3597, 0.2088, 0.0529]], "relaxed_in": "r²SCAN", "starting_structure": "a guess, made by putting other elements into another crystal's structure, and relaxing or resizing it with learned potentials"}, "values": {"mean_charges_e": {"La": 2.13, "Lu": 2.13, "Rh": 1.35, "O": -1.29}, "mean_basin_volumes_Å3": {"La": 18.1, "Lu": 11.1, "Rh": 11.8, "O": 12.6}}, "ground_state": {"method": "r²SCAN", "program": "our DFT code", "energy_above_hull_meV_per_atom": 12, "magnetic_order": "none"}, "run_times": {"this_property": ["Our DFT code, r²SCAN single point with Bader charges (20 atoms, 150 k-points): 19 s on 16 vCPUs (Intel Xeon)."]}}